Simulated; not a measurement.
{"formula": "LaNiCN", "space_group": "P4/nmm", "property": "orbital make-up of the electronic states", "method": {"name": "r²SCAN, with Löwdin's projections of the states", "program": "our DFT code", "known_error": "In our tests on 61 crystals, our DFT code and VASP agreed within 0.05 eV on a centre and 1 point on a share nine times in ten, but another choice of orbitals often changes a share by 10 to 60% of itself, and typically moves a centre by 0.1 eV, or by 0.3 for an early metal's d and 0.7 for a metal's p."}, "notes": ["Our DFT code projects the states on free atoms' orbitals, made orthogonal by Löwdin's method, and our own script averages over energy, so counts and shares are approximate.", "A shell's centre is the mean energy of the middle 80% of its filled states, over all its element's atoms, and its marks are the means around their 10% and 90% points. Its count includes its share of the bonds, so a formally empty shell has one too.", "What a shell has below the lowest energy that is counted, as in the 2s bands of N, O and F, is left out, so its count can be short.", "Energies are from the Fermi level, and states are counted down to −12 eV. A shell may have gaps between its marks, so its centre is a mean and needn't be a level. Weight in a distant band can pull a mark far out, and the centre too.", "Densities of states are of both spins, and are converged to about 5%, except beside narrow peaks and in dips. Those at the Fermi level are averaged over about 0.1 eV, so beside a steep edge they take in its tail.", "The rest of the states lies in shells that aren't named, such as most elements' outer s, or in no orbital, as between the atoms. Most metals' empty p shells aren't projected on, so their neighbours' counts and shares take in part of that weight.", "The d shell of La is wide enough to take in part of the neighbours' states, so its weight in the filled states and at the Fermi level can be too high.", "The f shell of La is empty in the free atom, so its count is mixed in from other states, and its weight in the filled states and at the Fermi level depends much on the projection."], "caution": "The crystal's structure or ground state is in some doubt; see the notes after the results.", "structure": {"origin_choice": 2, "cell": {"a": 3.645, "c": 7.534}, "sites": [["La", "2c", 0.25, 0.25, 0.3191], ["Ni", "2a", 0.75, 0.25, 0], ["C", "2c", 0.25, 0.25, 0.8467], ["N", "2c", 0.25, 0.25, 0.6625]], "relaxed_in": "r²SCAN", "starting_structure": "a guess, made by putting other elements into a structure that a learned potential had relaxed, and scaling its cell"}, "values": {"filled_shells": {"La 5d": {"electrons_per_atom": 1.8, "centre_eV": -3.55, "lower_mark_eV": -8.1, "upper_mark_eV": -0.5}, "La 4f": {"electrons_per_atom": 0.3, "centre_eV": -2.6, "lower_mark_eV": -7.0, "upper_mark_eV": -0.3}, "Ni 3d": {"electrons_per_atom": 8.7, "centre_eV": -2.45, "lower_mark_eV": -4.4, "upper_mark_eV": -1.2}, "C 2p": {"electrons_per_atom": 2.9, "centre_eV": -5.31, "lower_mark_eV": -7.9, "upper_mark_eV": -1.2}, "N 2p": {"electrons_per_atom": 3.7, "centre_eV": -4.78, "lower_mark_eV": -7.5, "upper_mark_eV": -1.9}}, "states_at_the_fermi_level_per_eV_per_atom": 0.33, "mean_states_per_eV_per_atom_in_ranges_from_the_fermi_level": {"−1.5 to 0 eV": 0.41, "−0.3 to 0 eV": 0.35, "0 to 0.3 eV": 0.39, "0 to 1.5 eV": 0.35}, "shares_at_the_fermi_level_percent": {"Ni 3d": 34, "La 5d": 25, "C 2p": 19, "N 2p": 8, "La 4f": 7, "the rest": 7}, "states_at_the_fermi_level_per_eV_per_atom_of_its_element": {"La 5d": 0.33, "La 4f": 0.093, "Ni 3d": 0.46, "C 2p": 0.25, "N 2p": 0.11}}, "ground_state": {"method": "r²SCAN", "program": "our DFT code", "energy_above_hull_meV_per_atom": 171, "magnetic_order": "antiferromagnetic"}, "notes_on_the_results": {"notes": ["Within 1.5 eV of the Fermi level the density of states, per eV and atom and averaged over about 0.1 eV, is highest (0.57) at +0.35 eV. Within 1.5 eV of the Fermi level it is lowest (0.19) at +1.15 eV.", "The remaining notes are on the crystal's structure and ground state.", "DFT often gives a metal weak moments that the real one lacks, so this one's may not be real."]}, "run_times": {"this_property": ["Our DFT code, r²SCAN single point with density of states (16 atoms, 300 k-points, 1,620-point k-mesh for the density of states, spin-polarised): 28 s on 16 vCPUs (AMD EPYC)."]}}